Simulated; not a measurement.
{"reaction": "HfCl4 + SiH(OSiH3)3 → HfHCl3 + SiCl(OSiH3)3", "site": "SiH(OSiH3)3 stands for a hydride. The surface is silica.", "what": "Exchange. It breaks Hf–Cl and Si–H, and makes Hf–H and Si–Cl.", "about": "In area-selective deposition, unwanted growth often starts at a few sites or flaws of the surface that should stay bare. This is one first reaction at such a site, of a precursor, a fragment of one, an inhibitor, a co-reactant or a by-product. The second reactant is a small molecule that stands for one site of a surface, and its other groups only cap the bonds that would go on into the solid. It's free in the gas, so it lacks the solid's stiffness, crowding and neighbouring sites, and a cap that bends round and binds can set a value or a trend. Each molecule is taken as a monomer, though some dimerise, as many of Al's do. The entropies and rates are those of two free molecules, so they don't give a chance of sticking to a surface. The reaction was listed by rule, so the same pair may react faster in another way, and its molecules may never have been made. A complex may be held by a cap, and needn't be the lowest. Formulas show which atoms were joined at the start, and no multiple bonds.", "method": {"program": "PySCF 2.15.1, in Gaussian basis sets with density fitting. Elements beyond Kr have scalar-relativistic core potentials, and lighter ones no relativity.", "search": "The learned potential OrbMol-v2 searched each molecule's shapes, conformers and spins. It sought the path from random guesses with the bonds half made, and by drawing the free molecules together, and followed each saddle down on both sides. Isomers of one complex are taken to interconvert freely.", "structures": "The lowest few forms of each molecule and the lowest path's saddles were relaxed in ωB97X-D3(BJ), in def2-TZVP with def2-SVP on C and H. So were that path's intermediates, and the reactants' complex and the deepest one where the potential binds them by over 34 kJ/mol, in one whole spin. That functional also gave the harmonic vibrations (by finite differences), the dipoles, the Mayer bond orders and the Hirshfeld charges, whose free atoms are spherical, spin-restricted Hartree–Fock ones.", "energies": "Single points on those structures in def2-TZVPD, with no counterpoise correction. ωB97M-V is the main method, and each molecule has the spin that is lowest in it. Open shells are unrestricted, and so is a singlet saddle, pair's complex or molecule with a partly filled d shell, where ωB97X-D3(BJ) finds that lower. Those states were tested for stability only in that functional, from which the others start. The d⁰ molecules of Cr, Ru and Os were tested too, unless a doubt says otherwise, but are taken as open shells only where all four functionals prefer that by 8 kJ/mol or more, since exact exchange favours it. Other singlet molecules are restricted and untested. r²SCAN has no exact exchange, and usually puts barriers too low. Spin–orbit coupling is left out, but for the levels of free O, OH and halogen atoms, which are from separate first-order PBE0 runs in our DFT code.", "CCSD(T)": "On restricted Hartree–Fock orbitals with a frozen core, in def2-TZVPP, plus MP2's change on going to def2-QZVPP. It isn't extrapolated to a complete basis. Transition metals' outer s and p shells, and the d shells of Ga to Br and In to I, are correlated in these valence bases with no counterpoise correction, which overbinds their saddles and complexes (by up to 26 kJ/mol, or 39%, in a few tests in MP2).", "thermal_terms": "Ideal gases at 1 bar, of rigid rotors with unscaled harmonic vibrations, each in one conformer. The entropy of modes under about 100 cm⁻¹ is damped by Grimme's formula. All the methods share these terms.", "rates": "Transition-state theory from the free reactants over each saddle, with Eckart's tunnelling. That is in series with their meeting, as hard spheres 5 Å across, and with the products' parting, by detailed balance with such a meeting (or for a single product, with its falling apart at kT/h). They're forward rates, in the limit of high pressure, with any complex in a steady state. An error of 10 kJ/mol changes one eightfold at 300 °C. The shared entropies' error can be tenfold too, and isn't in the spread."}, "known_errors": ["Against measurements on small molecules, ωB97M-V missed three of our five marks. Its reaction enthalpies are off by 7 kJ/mol on average (8%) in 27 cases with no transition metal, which passed, and by 20 (24%) in 14 with one, which missed. Its 16 rates of abstraction are off threefold on average, which passed. Its 12 other rates are off twentyfold, and their changes between like cases by 106%, which missed. The worst are its only two of transition metals: Ti(NMe2)4 with NH3 is ten million times too slow, for no known reason, and Fe(CO)4 with H2, which changes spin, 20,000 times too fast. Its 20 activation energies are off by 7 kJ/mol (42%), which missed. In that order CCSD(T), which lacks that Ti case, is off by 6%, 16%, elevenfold, eightfold and 21%. Four more cases have no calculated rate. Nearly all the rates are of silanes and germanes, and none is of Mo, W, Ru, Rh or Ir, nor of an exchange between centres, a silylation, an addition to an oxo or a transfer of O.", "In 47 random cases with a rate, most of them small, a separate search from other random starts gave one over ten times higher in 1 (2%), by 300,000 times, and over ten times lower in 2.", "DFT refines only the potential's lowest saddle for a stage, unless that fails. ", "No site's model was checked against a measurement on a surface. So a small difference between two sites may be chance."], "molecules": {"HfCl4": {"spin": "singlet", "reacting_bonds": ["Hf–Cl 2.31 Å, order 1.17"], "charges_e": ["Hf +0.66"], "dipole_D": 0.0, "symmetry_number": 12}, "SiH(OSiH3)3": {"spin": "singlet", "reacting_bonds": ["Si–H 1.47 Å, order 0.97"], "charges_e": ["Si +0.56"], "dipole_D": 0.9, "symmetry_number": 3}, "HfHCl3": {"spin": "singlet", "reacting_bonds": ["Hf–H 1.83 Å, order 0.98"], "charges_e": ["Hf +0.66"], "dipole_D": 0.1, "symmetry_number": 3}, "SiCl(OSiH3)3": {"spin": "singlet", "reacting_bonds": ["Si–Cl 2.06 Å, order 1.12"], "charges_e": ["Si +0.57"], "dipole_D": 0.12, "symmetry_number": 3}}, "reaction_enthalpy_at_298_K_kJ_mol": {"ωB97M-V": 89.6, "PW6B95-D3(BJ)": 98.2, "PBE0-D3(BJ)": 94.7, "r²SCAN-D4": 96.4, "CCSD(T)": 96.0, "range": "8.6 kJ/mol, 9% of their mean size", "signs": "agree"}, "of_which_zero_point_kJ_mol": -5.9, "reaction_entropy_at_298_K_J_mol_K": 23.4, "ωB97M-V_reaction_free_energy_at_1_bar_kJ_mol": {"100 °C": 81.2, "200 °C": 79.3, "300 °C": 77.4, "400 °C": 75.6}, "paths": [{"whole_spin": "singlet", "tries": 200, "path": "The lowest found. A lower one may exist.", "stages": [{"saddle_between": "the reactants' complex and the products' complex, by descents on the potential, whose saddle is like this one", "imaginary_mode_cm-1": "74i", "enthalpy_over_the_free_reactants_at_298_K_kJ_mol": {"ωB97M-V": 52.9, "PW6B95-D3(BJ)": 46.5, "PBE0-D3(BJ)": 51.6, "r²SCAN-D4": 59.5, "range": "13.0 kJ/mol, 25% of their mean size", "signs": "agree"}, "of_which_zero_point_kJ_mol": 6.3, "entropy_at_298_K_J_mol_K": -203.8, "parting": ["Hf–Cl 2.62 Å, order 0.49", "Si–H 1.59 Å, order 0.56"], "forming": ["Hf–H 2.03 Å, order 0.37", "Si–Cl 2.32 Å, order 0.66"], "other_bonds_between_the_two": ["Hf–Si 2.83 Å, order 0.19", "Hf–O 2.26 Å, order 0.36"], "charge_on_the_first_reactants_atoms_e": -0.04, "structure_Å": "Hf 0.00 0.00 0.00; Cl 0.89 -0.36 2.12; Cl -2.14 -0.90 0.27; Cl 2.43 0.05 -0.99; Cl -0.32 2.30 -0.28; Si 3.18 -0.06 -4.17; H 4.40 -0.54 -3.49; H 3.02 1.40 -3.95; H 3.27 -0.34 -5.62; O 1.86 -0.88 -3.61; Si 1.07 -1.34 -2.26; H 0.68 -1.75 -0.77; O 0.79 -2.89 -2.63; Si 1.10 -3.71 -4.04; H 0.63 -5.10 -3.85; H 0.38 -3.07 -5.17; H 2.56 -3.71 -4.32; O -0.23 -0.26 -2.23; Si -0.74 0.82 -3.42; H 0.28 1.87 -3.59; H -2.03 1.37 -2.95; H -0.91 0.04 -4.66"}]}], "rates": {"°C": [100, 200, 300, 400], "log10_rate_constant_cm3_per_molecule_and_s": {"ωB97M-V": [-24.4, -22.7, -21.5, -20.6], "PW6B95-D3(BJ)": [-23.6, -22.0, -20.9, -20.1], "PBE0-D3(BJ)": [-24.3, -22.5, -21.3, -20.5], "r²SCAN-D4": [-25.4, -23.4, -22.1, -21.1], "range": [1.8, 1.4, 1.2, 1.0]}, "ωB97M-V_log10_chance_per_collision": [-14.8, -13.0, -11.9, -11.0], "ωB97M-V_limited_at_300_°C_by": "a saddle", "ωB97M-V_tunnelling_factor_at_the_highest_saddle": [1.0, 1.0, 1.0, 1.0]}, "doubts": ["Some of these results are doubtful; see the notes after them."], "notes_on_the_results": {"doubts": ["The highest saddle is also held by another of the model's groups (Hf–O 2.26 Å, order 0.36). Unless that is a neighbouring group of the site itself, a surface may not offer it, so the saddle may lie too low."]}, "run_times": ["search over shapes, conformers and spins, with the learned potential OrbMol-v2, 4 runs (5 to 17 atoms): 14 to 73 s each on 4 vCPUs (AMD EPYC, Intel Xeon).", "ωB97X-D3(BJ) relaxations and vibrations, and single points in four functionals, in PySCF, 3 runs (5 to 17 atoms): 129 to 1,118 s each on 8 vCPUs (AMD EPYC).", "ωB97X-D3(BJ) relaxations and vibrations, and single points in four functionals, in PySCF (17 atoms): 846 s on 16 vCPUs (AMD EPYC).", "search for a reaction's path, with the learned potential OrbMol-v2, 2 runs (22 atoms): 579 to 657 s each on 16 vCPUs (AMD EPYC).", "ωB97X-D3(BJ) saddle search and vibrations, and single points in four functionals, in PySCF (22 atoms): 2,584 s on 32 vCPUs (AMD EPYC).", "ωB97X-D3(BJ) relaxation of a complex, its vibrations, and single points in four functionals, in PySCF (22 atoms): 3,787 s on 32 vCPUs (Intel Xeon).", "CCSD(T) in a triple-zeta basis, and MP2 in that and a quadruple-zeta one, in PySCF, 2 runs (5 atoms): 132 to 256 s each on 8 vCPUs (AMD EPYC).", "CCSD(T) in a triple-zeta basis, and MP2 in that and a quadruple-zeta one, in PySCF (17 atoms): 1,438 s on 16 vCPUs (AMD EPYC).", "CCSD(T) in a triple-zeta basis, and MP2 in that and a quadruple-zeta one, in PySCF (17 atoms): 2,468 s on 32 vCPUs (AMD EPYC)."]}